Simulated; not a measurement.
{"material": "Fm-3m LaS(100) on Ama2 Sr₂SnS₄(100)", "family": "metals on semiconductors and insulators", "design": {"substrate": "Sr2SnS4", "film": "LaS", "fit": 1}, "method": "One abrupt interface between two stoichiometric slabs in vacuum, at 0 K, with the film strained to the substrate. Indices are on the axes of each space group's standard setting. Each crystal was relaxed beforehand in r²SCAN+rVV10 in VASP. The learned potential PET-MAD ranked its faces and endings, and with D3 chose the arrangement, and but for magnetic metals and some other magnets set the film's thinning and inner displacements and each slab's far face, which DFT holds as they are. r²SCAN+rVV10 in our DFT code (PAW, 480 eV, dipole correction) relaxed up to 6 Å on each side of the interface, and the same atoms of each slab alone, for up to three pairs of endings. The values are those of the pair with the highest work of separation less the cost of its two cuts, which is the potential's less what the bare slabs gain in DFT. Band edges are those of the unstrained bulk crystals in HSE06, plus any spin–orbit shift from r²SCAN in VASP, lined up by the atoms' potentials in each slab's middle, and followed to the interface along any field there.", "check_against_measurements": {"summary": "The barriers were compared with published measurements on 249 pairs, whatever face was measured and with a pair's two barriers related by its measured gap, and were 0.45 eV off for electrons and 0.53 for holes (root mean square), with the largest misses on wide gaps. Their differences between two substrates under one metal beat predicting none, though for electrons only narrowly without the gaps of over 5 eV, but those between two metals on one substrate didn't: they were 0.44 eV off against 0.38, though 70% of those measured at 0.2 eV or more had the right sign. The works were compared with those of 62 pairs, mostly from liquid drops on ceramics or glass and then raised by 28% (the median by which the solid metals' calculated surface energies exceed their liquids' measured surface tensions), and were 0.76 J/m² too high on average, most of all on nitrides, SiC and diamond, and their differences were worse than predicting none (1.04 against 0.54 J/m²). The dipole is unchecked. Where two metals' barriers were calculated to differ by 0.65 eV or more, the measured difference was typically a third of that, so a ranking of metals is the calculation's, and may not hold in real contacts. The 25 electron barriers that were calculated at 0.6 eV or less, with 1.5 eV or more for holes, were 0.5 eV too low on average. About a fifth of the library was added after this comparison: most of its magnets, ordered alloys and semimetals, every crystal of over 24 atoms, and those with Pr, Nd or a noble gas. Eleven electron barriers with those metals, seven of them Cr's, were then 0.77 eV off, or 0.43 without Cr on BN, which was 2.2 eV too low. Three more were stopped unfinished.", "properties": {"electron barrier": {"bar": "missed, with an error in a change of substrate of 0.63 eV, against a bar of 0.40 and 1.31 for predicting no change", "least_change_taken_as_resolved": "0.65 eV"}, "hole barrier": {"bar": "missed, with an error in a change of substrate of 0.80 eV, against a bar of 0.40 and 1.71 for predicting no change", "least_change_taken_as_resolved": "0.8 eV"}}, "failed": {"a barrier's change between two metals on one substrate": "an error of 0.44 eV, against a bar of 0.40 and 0.38 for predicting no change", "work of separation": "an error in a change of 1.04 J/m², against a bar of 0.45 and 0.54 for predicting no change"}}, "warnings": ["Nothing tests how far the two crystals would react in time, or whether this interface could be grown. Other faces, endings or oxygen contents can give very different values."], "caution": "Some of these results are doubtful; see the notes after them.", "substrate": {"formula": "Sr2SnS4", "space_group": "Ama2", "lattice_lengths_A": [9.994, 10.327, 7.275], "face": "(100)", "cells_in_the_ending": 2, "outer_planes_before_relaxing": "Sr, S₂ at 0.5 Å, Sr₂Sn₂S₄ at 2.5 Å", "on_the_relaxed_bare_face": "each element's outermost atom lies at a depth of 0.0 Å for Sr, 0.2 Å for S and 2.0 Å for Sn", "hse06_gap_eV": 3.59, "r2scan_rvv10_gap_without_spin_orbit_coupling_eV": 3.03, "spin_orbit_coupling_included": true, "bare_ionisation_energy_eV": 5.59, "bare_electron_affinity_eV": 2.01}, "film": {"formula": "LaS", "space_group": "Fm-3m", "lattice_lengths_A": [5.866, 5.866, 5.866], "face": "(100)", "cells_in_the_ending": 1, "outer_planes_before_relaxing": "LaS, LaS at 2.9 Å", "on_the_relaxed_bare_face": "each element's outermost atom lies at a depth of 0.0 Å for S and 0.3 Å for La", "note": "The lattice lengths are the unstrained crystal's, and the bare levels the strained film's.", "bare_work_function_eV": 2.04}, "fit": "9 cells of LaS(100) on 4 of Sr₂SnS₄(100), with [011] along [01-1], in 150.3 Å² and 184 atoms; the film is strained by +1.5% and −4.4% in the plane and +0.6% along its normal", "values": {"electron_barrier_eV": 0.38, "hole_barrier_eV": 3.21, "work_of_separation_J_per_m2": 1.25, "shortest_distance_across_A": 2.78, "interface_dipole_eV": -0.35}, "standard_errors": {}, "definitions": {"electron_barrier_eV": "The substrate's conduction edge less the Fermi level.", "hole_barrier_eV": "The Fermi level less the substrate's valence edge.", "work_of_separation_J_per_m2": "The energy to part the interface into two relaxed slabs, with the film still strained.", "shortest_distance_across_A": "The shortest distance between an atom of the substrate and one of the film.", "interface_dipole_eV": "How far joining raises the film's levels against the substrate's, from where a common vacuum level puts them."}, "search": ["the learned potential PET-MAD, with D3's dispersion, relaxed 32 placings, and has a work of separation of 1.36 J/m² for this one", "Sr₂SnS₄(100) is made neutral by a partly filled outer plane, and ends, before relaxing and in 2 cells of its face, in Sr, S₂ at 0.5 Å, Sr₂Sn₂S₄ at 2.5 Å", "LaS ends, before relaxing and in one cell of its face, in LaS, LaS at 2.9 Å"], "other_endings": [], "bonding": "shortest distance across 2.78 Å (La–S, the film's atom first); contacts within 1.17 times their covalent radii and 0.7 Å of both atoms' shortest: La–S 10.6 per nm² at 2.78–3.38 Å, S–Sr 1.3 per nm² at 2.96–3.13 Å", "structure": {"cell_A": [[-4.253, 11.894, 0.0], [-12.632, 0.0, 0.0], [0.0, 0.0, 44.8]], "symbols": "Sr S S Sr Sn S S Sr Sn S S S S Sr Sr S S Sr Sn S S Sr Sn S S S S Sr Sr S S Sr Sn S S Sr Sn S S S S Sr Sr S S Sr Sn S S Sr Sn S S S S Sr Sr S S Sr Sn S S Sr Sn S S S S Sr Sr S S Sr Sn S S Sr Sn S S S S Sr Sr S S Sr Sn S S Sr Sn S S S S Sr Sr S S Sr Sn S S Sr Sn S S S S Sr La S La S La S La S La S La S La S La S La S La S La S La S La S La S La S La S La S La S La S La S La S La S La S La S La S La S La S La S La S La S La S La S La S La S La S La S", "substrate_atoms": 112, "positions_from_the_learned_potential_A": [[-16.81, 11.74, 7.13], [-5.47, 6.17, 7.42], [-11.24, 6.45, 7.31], [-12.12, 4.48, 9.37], [-4.41, 7.52, 9.1], [-12.42, 1.63, 9.25], [-4.81, 9.91, 9.23], [-5.49, 4.1, 9.63], [-2.21, 1.81, 9.22], [-14.66, 7.35, 8.96], [-2.57, 4.15, 9.2], [-5.09, 6.59, 11.24], [-11.44, 6.66, 11.23], [-12.62, 0.02, 11.7], [-14.77, 6.02, 11.67], [-13.14, 3.34, 12.26], [-15.26, 9.28, 12.26], [-4.58, 8.02, 14.21], [-12.31, 4.46, 14.21], [-7.08, 6.63, 14.21], [-9.96, 4.9, 14.21], [-2.45, 2.07, 14.21], [-5.99, 4.46, 14.21], [-13.4, 6.63, 14.21], [-3.64, 4.9, 14.21], [-13.14, 3.34, 16.16], [-15.26, 9.28, 16.16], [-4.26, 11.89, 16.71], [-2.13, 5.94, 16.71], [-5.13, 6.59, 17.26], [-11.45, 6.59, 17.26], [-11.98, 4.34, 19.21], [-4.35, 7.75, 19.21], [-12.45, 1.51, 19.21], [-4.73, 10.11, 19.21], [-5.66, 4.34, 19.21], [-2.22, 1.81, 19.21], [-14.57, 7.46, 19.21], [-2.61, 4.17, 19.21], [-5.21, 6.56, 21.15], [-11.45, 6.63, 21.21], [-16.67, 11.76, 21.64], [-14.82, 6.15, 21.77], [-12.41, 3.26, 22.29], [-15.52, 9.18, 22.59], [-5.5, 8.08, 23.75], [-12.13, 4.68, 24.19], [-6.74, 5.97, 25.59], [-9.84, 5.36, 24.41], [-1.93, 1.71, 23.97], [-5.85, 3.58, 24.42], [-13.43, 6.66, 24.43], [-3.62, 4.07, 23.27], [-12.91, 3.32, 26.07], [-3.77, 7.65, 26.08], [-2.83, 4.99, 25.78], [-8.37, 5.79, 7.13], [-9.66, 0.23, 7.42], [-2.79, 0.51, 7.31], [-7.93, 10.43, 9.37], [-8.6, 1.57, 9.1], [-8.23, 7.58, 9.25], [-9.0, 3.97, 9.23], [-13.94, 10.05, 9.63], [-10.65, 7.76, 9.22], [-6.22, 1.41, 8.96], [-11.01, 10.09, 9.2], [-9.28, 0.65, 11.24], [-3.0, 0.72, 11.23], [-8.43, 5.97, 11.7], [-6.32, 0.07, 11.67], [-8.95, 9.28, 12.26], [-6.82, 3.34, 12.26], [-8.77, 2.07, 14.21], [-8.12, 10.41, 14.21], [-11.27, 0.68, 14.21], [-5.77, 10.84, 14.21], [-10.89, 8.02, 14.21], [-14.44, 10.41, 14.21], [-4.95, 0.68, 14.21], [-12.08, 10.84, 14.21], [-8.95, 9.28, 16.16], [-6.82, 3.34, 16.16], [-8.45, 5.94, 16.71], [-10.57, 11.89, 16.71], [-9.32, 0.65, 17.26], [-3.0, 0.65, 17.26], [-7.79, 10.29, 19.21], [-8.54, 1.81, 19.21], [-8.26, 7.46, 19.21], [-8.92, 4.17, 19.21], [-14.11, 10.29, 19.21], [-10.67, 7.75, 19.21], [-6.13, 1.51, 19.21], [-11.05, 10.11, 19.21], [-9.41, 0.56, 21.09], [-2.89, 0.56, 21.25], [-8.41, 5.91, 21.67], [-6.38, 0.23, 21.69], [-8.29, 8.79, 22.52], [-7.09, 3.31, 22.26], [-9.54, 2.23, 23.49], [-8.37, 10.77, 23.97], [-11.58, 0.41, 24.55], [-6.11, 10.69, 24.99], [-10.98, 8.27, 23.78], [-14.52, 10.06, 24.72], [-3.69, 1.68, 26.25], [-12.22, 10.97, 23.84], [-9.49, 9.68, 26.07], [-8.75, 2.23, 26.28], [-6.38, 0.49, 25.82], [-10.45, 2.92, 37.42], [-9.29, 5.57, 37.67], [-9.28, 5.56, 34.6], [-10.45, 2.92, 34.6], [-10.45, 2.94, 31.76], [-9.29, 5.57, 31.64], [-8.96, 5.11, 27.18], [-10.45, 3.06, 28.9], [-1.55, 1.6, 37.42], [-13.03, 4.24, 37.67], [-13.02, 4.24, 34.6], [-1.55, 1.6, 34.6], [-1.53, 1.55, 31.7], [-13.04, 4.23, 31.68], [-12.98, 4.24, 28.82], [-1.35, 1.48, 28.79], [-5.29, 0.28, 37.42], [-4.13, 2.92, 37.67], [-4.13, 2.92, 34.6], [-5.29, 0.28, 34.6], [-5.3, 0.25, 31.74], [-4.12, 2.91, 31.65], [-4.08, 2.77, 28.75], [-5.4, 0.2, 28.8], [-13.28, 10.85, 37.42], [-7.87, 1.6, 37.67], [-7.87, 1.6, 34.6], [-13.28, 10.85, 34.6], [-13.29, 10.83, 31.67], [-7.88, 1.61, 31.74], [-7.95, 1.65, 28.92], [-13.31, 10.91, 28.55], [-4.39, 9.53, 37.42], [-11.61, 0.28, 37.67], [-11.61, 0.28, 34.6], [-4.39, 9.53, 34.6], [-4.39, 9.58, 31.55], [-11.58, 0.28, 31.65], [-11.41, 0.73, 27.35], [-4.43, 9.84, 28.63], [-8.13, 8.21, 37.42], [-6.97, 10.85, 37.67], [-6.96, 10.85, 34.6], [-8.13, 8.21, 34.6], [-8.11, 8.18, 31.64], [-6.98, 10.83, 31.58], [-7.09, 10.99, 27.68], [-8.07, 8.1, 28.71], [-11.87, 6.89, 37.42], [-10.71, 9.53, 37.67], [-10.7, 9.53, 34.6], [-11.86, 6.88, 34.6], [-11.88, 6.88, 31.66], [-10.7, 9.51, 31.57], [-10.66, 9.39, 28.61], [-11.91, 6.86, 28.48], [-2.97, 5.57, 37.42], [-14.44, 8.21, 37.67], [-14.44, 8.2, 34.6], [-2.97, 5.56, 34.6], [-2.98, 5.57, 31.7], [-14.46, 8.22, 31.45], [-14.59, 8.35, 28.05], [-2.97, 5.5, 28.71], [-6.71, 4.24, 37.42], [-5.55, 6.89, 37.67], [-5.55, 6.88, 34.6], [-6.71, 4.24, 34.6], [-6.71, 4.28, 31.71], [-5.53, 6.92, 31.49], [-5.54, 6.94, 28.15], [-6.64, 4.24, 28.74]], "relaxed_positions_A": [[-16.81, 11.74, 7.13], [-5.47, 6.17, 7.42], [-11.24, 6.45, 7.31], [-12.12, 4.48, 9.37], [-4.41, 7.52, 9.1], [-12.42, 1.63, 9.25], [-4.81, 9.91, 9.23], [-5.49, 4.1, 9.63], [-2.21, 1.81, 9.22], [-14.66, 7.35, 8.96], [-2.57, 4.15, 9.2], [-5.09, 6.59, 11.24], [-11.44, 6.66, 11.23], [-12.62, 0.02, 11.7], [-14.77, 6.02, 11.67], [-13.14, 3.34, 12.26], [-15.26, 9.28, 12.26], [-4.58, 8.02, 14.21], [-12.31, 4.46, 14.21], [-7.08, 6.63, 14.21], [-9.96, 4.9, 14.21], [-2.45, 2.07, 14.21], [-5.99, 4.46, 14.21], [-13.4, 6.63, 14.21], [-3.64, 4.9, 14.21], [-13.14, 3.34, 16.16], [-15.26, 9.28, 16.16], [-4.26, 11.89, 16.71], [-2.13, 5.94, 16.71], [-5.13, 6.59, 17.26], [-11.45, 6.59, 17.26], [-11.98, 4.34, 19.21], [-4.35, 7.75, 19.21], [-12.45, 1.51, 19.21], [-4.73, 10.11, 19.21], [-5.66, 4.34, 19.21], [-2.22, 1.81, 19.21], [-14.57, 7.46, 19.21], [-2.61, 4.17, 19.21], [-5.21, 6.57, 21.12], [-11.46, 6.63, 21.18], [-16.66, 11.77, 21.73], [-14.82, 6.18, 21.82], [-12.38, 3.24, 22.25], [-15.5, 9.18, 22.51], [-5.47, 8.1, 23.81], [-12.13, 4.68, 24.2], [-6.58, 5.76, 25.46], [-9.82, 5.38, 24.43], [-1.91, 1.75, 24.02], [-5.88, 3.49, 24.32], [-13.42, 6.69, 24.41], [-3.64, 4.06, 23.24], [-12.95, 3.33, 26.05], [-3.74, 7.75, 26.13], [-2.89, 5.05, 25.78], [-8.37, 5.79, 7.13], [-9.66, 0.23, 7.42], [-2.79, 0.51, 7.31], [-7.93, 10.43, 9.37], [-8.6, 1.57, 9.1], [-8.23, 7.58, 9.25], [-9.0, 3.97, 9.23], [-13.94, 10.05, 9.63], [-10.65, 7.76, 9.22], [-6.22, 1.41, 8.96], [-11.01, 10.09, 9.2], [-9.28, 0.65, 11.24], [-3.0, 0.72, 11.23], [-8.43, 5.97, 11.7], [-6.32, 0.07, 11.67], [-8.95, 9.28, 12.26], [-6.82, 3.34, 12.26], [-8.77, 2.07, 14.21], [-8.12, 10.41, 14.21], [-11.27, 0.68, 14.21], [-5.77, 10.84, 14.21], [-10.89, 8.02, 14.21], [-14.44, 10.41, 14.21], [-4.95, 0.68, 14.21], [-12.08, 10.84, 14.21], [-8.95, 9.28, 16.16], [-6.82, 3.34, 16.16], [-8.45, 5.94, 16.71], [-10.57, 11.89, 16.71], [-9.32, 0.65, 17.26], [-3.0, 0.65, 17.26], [-7.79, 10.29, 19.21], [-8.54, 1.81, 19.21], [-8.26, 7.46, 19.21], [-8.92, 4.17, 19.21], [-14.11, 10.29, 19.21], [-10.67, 7.75, 19.21], [-6.13, 1.51, 19.21], [-11.05, 10.11, 19.21], [-9.39, 0.56, 21.07], [-2.91, 0.57, 21.21], [-8.41, 5.94, 21.73], [-6.3, 0.33, 21.75], [-8.31, 8.87, 22.44], [-7.11, 3.35, 22.12], [-9.51, 2.23, 23.53], [-8.36, 10.81, 23.99], [-11.51, 0.37, 24.6], [-6.09, 10.74, 24.92], [-10.97, 8.29, 23.84], [-14.47, 10.02, 24.69], [-3.7, 1.71, 26.24], [-12.18, 11.03, 23.79], [-9.43, 9.69, 26.03], [-8.7, 2.28, 26.27], [-6.38, 0.51, 25.86], [-10.44, 2.95, 37.38], [-9.28, 5.59, 37.64], [-9.28, 5.59, 34.57], [-10.44, 2.95, 34.56], [-10.44, 2.96, 31.74], [-9.28, 5.59, 31.61], [-8.91, 5.11, 27.24], [-10.43, 3.09, 28.88], [-1.55, 1.63, 37.38], [-13.02, 4.27, 37.64], [-13.02, 4.27, 34.57], [-1.55, 1.62, 34.56], [-1.52, 1.57, 31.67], [-13.03, 4.25, 31.66], [-12.98, 4.26, 28.8], [-1.35, 1.49, 28.78], [-5.29, 0.31, 37.38], [-4.13, 2.95, 37.64], [-4.12, 2.95, 34.57], [-5.28, 0.3, 34.56], [-5.3, 0.27, 31.7], [-4.11, 2.93, 31.64], [-4.09, 2.81, 28.77], [-5.35, 0.21, 28.79], [-13.28, 10.88, 37.38], [-7.86, 1.63, 37.64], [-7.86, 1.62, 34.57], [-13.27, 10.88, 34.56], [-13.28, 10.87, 31.62], [-7.86, 1.63, 31.72], [-7.91, 1.68, 28.92], [-13.33, 10.93, 28.54], [-4.38, 9.56, 37.38], [-11.6, 0.31, 37.64], [-11.6, 0.3, 34.57], [-4.38, 9.55, 34.56], [-4.39, 9.61, 31.57], [-11.57, 0.31, 31.6], [-11.42, 0.7, 27.48], [-4.45, 9.89, 28.65], [-8.12, 8.24, 37.38], [-6.96, 10.88, 37.64], [-6.96, 10.87, 34.57], [-8.12, 8.23, 34.56], [-8.11, 8.2, 31.61], [-6.98, 10.85, 31.54], [-7.05, 11.01, 27.74], [-8.07, 8.09, 28.67], [-11.86, 6.91, 37.38], [-10.7, 9.56, 37.64], [-10.7, 9.55, 34.57], [-11.86, 6.91, 34.56], [-11.87, 6.89, 31.59], [-10.69, 9.52, 31.55], [-10.68, 9.44, 28.63], [-11.87, 6.88, 28.52], [-2.96, 5.59, 37.38], [-14.44, 8.24, 37.64], [-14.43, 8.23, 34.57], [-2.96, 5.59, 34.56], [-2.96, 5.6, 31.66], [-14.45, 8.24, 31.39], [-14.58, 8.32, 28.24], [-2.95, 5.51, 28.7], [-6.7, 4.27, 37.38], [-5.54, 6.91, 37.64], [-5.54, 6.91, 34.57], [-6.7, 4.27, 34.56], [-6.69, 4.29, 31.69], [-5.52, 6.94, 31.44], [-5.51, 6.95, 28.23], [-6.64, 4.27, 28.76]], "largest_force_eV_per_A": 0.021}, "notes_on_the_results": {"known_limit": "Against measurements of liquid metals on crystals with a gap, this method's works of separation did worse than predicting no change. They are those of ideal, clean faces, and can be many times the measured ones, above all on diamond, SiC and nitrides. ", "warnings": ["Sr₂SnS₄'s bare levels, and so the dipole, are those of its partly filled plane, and may be far from a real surface's. So may the line-up, where the crystals hardly bond.", "The joined cell has rearranged, moving an atom of S in Sr₂SnS₄ by 2.6 Å and an atom of La in LaS by 1.6 Å, and another search could end elsewhere.", "The crystals have begun to react or mix, and the values include that. These atoms have lost at least half of their shortest bonds to their own crystal, and are bonded to the other: 3 S of Sr₂SnS₄ (from Sn to La)."]}, "run_times": ["structure search with the learned potential PET-MAD and D3 (184 atoms): 314 s on 16 vCPUs (AMD EPYC).", "r²SCAN+rVV10 potentials and edges of a bulk crystal in our DFT code (14 atoms): 10 s on 16 vCPUs (AMD EPYC).", "HSE06 band edges of a bulk crystal in our DFT code (14 atoms): 14 s on 16 vCPUs (AMD EPYC).", "r²SCAN+rVV10 relaxation of a slab in our DFT code, 3 runs (72 to 184 atoms): 98 to 1,013 s each on 16 vCPUs (Intel Xeon).", "r²SCAN+rVV10 single point of a slab in our DFT code (184 atoms): 386 s on 60 vCPUs (Intel Xeon).", "r²SCAN+rVV10 single point of a slab in our DFT code, 2 runs (72 to 112 atoms): 133 to 242 s each on 16 vCPUs (Intel Xeon)."]}